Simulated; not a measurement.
{"formula": "Fr2BaNb2O7", "space_group": "C2/m", "property": "Bader charges", "method": {"name": "r²SCAN, with Bader's analysis of the density", "program": "our DFT code", "known_error": "In our tests on over 100 crystals, our DFT code's and VASP's mean charges of an element differed by 0.01 e in the median, and by about 0.3 e at most, in perchlorates, where our DFT code's match a calculation with all the electrons."}, "notes": ["Sites are numbered by element in the order of the structure's list, and are given only where an element's atoms differ by 0.05 e or more.", "A Bader charge is not an oxidation state: in a salt it's usually smaller, and in an alloy it also counts how the atoms share the space.", "Our own script averages the atoms' charges, and gives any maximum of the density on a bond between two like atoms of a non-metal or metalloid to those atoms.", "The values leave out spin–orbit coupling.", "The remaining notes are on the crystal's structure and ground state.", "Nearly all the compounds of Fr from which the hull is built are copies of like elements' compounds, so a missing competing phase is likelier than usual.", "The gap in r²SCAN is typically 20 to 30% too narrow, by our tests."], "structure": {"cell": {"a": 5.809, "b": 5.794, "c": 12.775, "beta": 102.87}, "sites": [["Fr", "4i", 0.1902, 0, 0.376], ["Ba", "2a", 0, 0, 0], ["Nb", "4i", 0.3945, 0, 0.8293], ["O", "2b", 0, 0.5, 0], ["O", "4i", 0.3473, 0, 0.6823], ["O", "8j", 0.1776, 0.2478, 0.8408]], "relaxed_in": "r²SCAN", "starting_structure": "a guess, made by putting other elements into another crystal's structure, with its cell estimated from like compounds, by learned potentials and a fit to DFT's volumes"}, "values": {"mean_charges_e": {"Fr": 0.86, "Ba": 1.59, "Nb": 2.81, "O": -1.28}, "charges_of_unlike_sites_e": {"O1": -1.36, "O2": -1.23, "O3": -1.28}, "mean_basin_volumes_Å3": {"Fr": 36.3, "Ba": 21.0, "Nb": 9.3, "O": 13.9}}, "ground_state": {"method": "r²SCAN", "program": "our DFT code", "energy_above_hull_meV_per_atom": 3, "magnetic_order": "none"}, "run_times": {"this_property": ["Our DFT code, r²SCAN single point with Bader charges (12 atoms, 192 k-points): 38 s on 4 vCPUs (Intel Xeon)."]}}